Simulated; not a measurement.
{"what": "One Ar atom of 35 eV hits Si(100)-(2×1), with one H on each dimer atom, along the normal, as an ion from a plasma would", "aimed_at": "a point 0.1 Å from the middle of the widest gap between the top atoms", "series": "Other records change one of the energy, the projectile, the angle, the aim and the surface.", "method": "Born–Oppenheimer dynamics on r²SCAN forces from plane-wave PAW DFT in VASP, at a cutoff of 400 eV, with the PAW files Si_GW, H_GW and Ar_GW, the Γ point, Gaussian smearing of 0.08 eV and no dipole correction. Our script moved the atoms by velocity Verlet, with a varying time step. The slab was relaxed in r²SCAN, to forces of 0.04 eV/Å, and starts at rest, with no thermal or zero-point motion. The Ar arrives as a neutral atom with 35 eV far from the surface, and stands for an ion that has been neutralised on its way in. The atoms at the slab's back are on weak springs, with friction and a mass of at least 16 daltons, so that they take up the shock as a deep solid would. Atoms over 6.1 Å to the side of the first contact have a weaker friction, which takes up what would have spread sideways, unless the projectile has touched them or they're off their sites. Spin-polarised states are tried as atoms come loose. They're also tried every 70 steps while a bond is broken. If a trial's state is lower, and the atom or group that gains the moment is loose, that gets the difference back as motion, having been pulled back by too high a state. Otherwise the difference is lost. Whatever comes clear of the slab is taken out of the cell, and its energy is corrected for the rest of its way by calculating it and the slab apart. The run ends 60 fs after the last atom had 1 eV or was on its way out, or at a limit of time or steps. It goes on for up to 510 fs after the hardest collision while a halogen, or a projectile heavier than He, is driven in and most of the energy is potential, since it may then rebound. If a bond has changed, an atom other than H is over 2 Å from its place, or the slab has gained or lost an atom, it's then relaxed with its back held, which is a sudden quench. Any fall to another spin state that VASP made by itself, between trials, counts in the total's error.", "surface": "The slab was cut from the bulk crystal, with 7 atomic layers and an H-capped back. The lowest 2 layers and their H are held. This is the flat monohydride, whereas a wafer that was last cleaned in HF is rougher and richer in H. For this impact it was repeated sideways, to 2 times the area and thickened by 2.7 Å of its crystal. The cell is Si₁₄₄H₄₈, over 236 Å², and 13.1 Å thick. Here only 64 atoms count as its back, and the rest are free.", "known_errors": "This is one trajectory, and no yield or mean. The first collision changes smoothly with the aim and the energy, but what leaves and what damage stays can change wholly with a shift of a few tenths of an Å, as a real surface's vibrations would bring. The surface is undamaged, where one under a plasma is soon disordered. The electrons stay in their ground state, so an ion's neutralisation energy and any heating of the electrons are left out. Along the part of its path that lies no more than 1 Å outside the slab, Lindhard and Scharff's formula puts the projectile's loss to them at 1.6 eV (5% of its energy), which is only a rough guide for so slow an atom. The usual cells' sizes and frictions were tested with the learned potential NEP89 and a ZBL repulsion, on 780 impacts of Ar at 25 to 75 eV on 13 surfaces, against cells of about 800 to 1,500 atoms, which for the amorphous ones were wider but no deeper. The projectile's fate was the same in 97%, and the energy that it kept differed by a mean 0.4% of the impact's. Where either cell lost an atom off its top, both lost as many in about 70%. The counts of broken bonds differed by 28% of their mean. This sort of impact hasn't been checked against measurements.", "depths": "Depths count down from the host's top, which is the highest atom of its own elements in the slab at rest, outside any loose molecule, and are negative above that. Bonds are judged by distance.", "first_atoms_near_the_line_of_flight_in_r²SCAN": [{"atom": "Si", "depth_Å": 1.22, "off_the_line_by_Å": 1.91, "bonded_to": "4 Si", "its_shortest_bond_Å": 2.35}, {"atom": "Si", "depth_Å": 2.45, "off_the_line_by_Å": 0.15, "bonded_to": "4 Si", "its_shortest_bond_Å": 2.38}, {"atom": "Si", "depth_Å": 3.84, "off_the_line_by_Å": 1.83, "bonded_to": "4 Si", "its_shortest_bond_Å": 2.37}, {"atom": "Si", "depth_Å": 6.65, "off_the_line_by_Å": 1.8, "bonded_to": "4 Si", "its_shortest_bond_Å": 2.34}], "outcome_in_r²SCAN": "The Ar hasn't left by the end, when it's 3.1 Å beneath the host's top, with 0.1 eV of kinetic energy. Knocked out through the back: Si. The impact reaches the slab's back, so the slab wasn't relaxed.", "the_trajectory_in_r²SCAN": {"fs": 545, "steps": 294, "the_projectile's_greatest_depth_Å": 3.8, "its_closest_approaches_Å": {"H": 2.74, "Si": 1.49}, "falls_to_a_lower_electronic_state": ["0.25 eV at 83 fs", "0.06 eV at 460 fs"], "what_came_clear": [{"what": "Si", "through": "the back", "clear_after_fs": 155, "from_depths_Å": [8.0], "kinetic_energy_far_away_eV": 7.89, "degrees_from_the_normal": 15, "cost_of_the_rest_of_its_way_when_taken_out_eV": 0.08}], "greatest_kinetic_energy_of_one_of_the_slab's_atoms_eV": {"Si": {"in_the_trajectory": 21.77, "from_a_head-on_collision_of_two_free_atoms": 33.94}, "H": {"in_the_trajectory": 0.11, "from_a_head-on_collision_of_two_free_atoms": 3.36}}, "where_the_energy_is_at_the_end_eV": {"the_motion_of_all_that_left": 7.89, "the_motion_of_all_that_stayed": 2.84, "potential_energy": 13.34, "taken_up_by_friction": 10.32, "lost_in_changes_of_electronic_state": 0.32, "lost_by_the_total's_error": 0.3}, "some_steps": {"columns": ["fs", "the projectile's depth, Å", "its kinetic energy, eV", "its nearest atom, Å", "the slab's kinetic energy, eV", "the potential energy, eV"], "rows": [[1.0, -2.77, 35.02, "H 3.03", 0.0, -0.02], [6.0, -2.12, 34.97, "H 2.81", 0.0, 0.03], [11.0, -1.47, 34.82, "H 2.74", 0.01, 0.19], [16.0, -0.82, 34.23, "Si 2.80", 0.01, 0.77], [21.1, -0.17, 32.14, "Si 2.38", 0.04, 2.82], [26.5, 0.48, 26.61, "Si 2.00", 0.37, 8.03], [32.8, 1.11, 13.57, "Si 1.51", 4.46, 17.02], [34.3, 1.22, 8.9, "Si 1.49", 8.15, 18.06], [137.8, 2.49, 0.13, "Si 3.44", 13.36, 19.06], [261.6, 3.21, 0.01, "Si 2.40", 5.08, 15.47], [387.0, 3.79, 0.01, "Si 2.87", 3.68, 14.71], [512.4, 3.25, 0.08, "Si 2.55", 3.13, 13.54]]}}, "the_hardest_collision": {"about": "The step with the greatest force on the projectile, before anything had left. Its potential energy counts from the slab at rest and the projectile far away, and is a single point in each method on r²SCAN's structures. ", "fs": 34.3, "depth_Å": 1.22, "nearest_atom": "Si", "distance_Å": 1.49, "r²SCAN_force_eV_per_Å": 44.0, "the_projectile's_kinetic_energy_eV": 8.9, "potential_energy_eV": {"r²SCAN": 18.06, "r²SCAN+rVV10": 17.88, "PBEsol": 17.12, "RPBE": 18.61}, "the_methods'_spread": "1.49 eV, which is 4% of the impact's energy"}, "starting_structure": {"about": "36 atoms at and beneath the first contact, relaxed in r²SCAN. All places are in Cartesian Å, with x and y from the aim, and z from the host's top. The line of flight crosses x = y = 0 at z = -0.01.", "cell": [[10.872, 10.872, 0.0], [-10.872, 10.872, 0.0], [0.0, 0.0, 27.1]], "r²SCAN_gap_on_these_k-points_eV": 1.33, "atoms": ["H 2.70 -0.11 1.39", "H -0.02 -2.83 1.39", "H -0.28 2.87 1.40", "H -3.00 0.15 1.40", "Si -0.66 3.25 0.00", "Si -3.38 0.53 0.00", "Si 4.78 -2.19 0.00", "Si 2.06 -4.91 0.00", "Si 3.08 -0.49 -0.01", "Si 0.36 -3.20 -0.01", "Si -2.36 4.95 -0.01", "Si -5.08 2.23 -0.01", "Si -1.58 1.46 -1.21", "Si 1.13 4.17 -1.21", "Si -4.30 -1.26 -1.21", "Si 3.85 -3.98 -1.21", "Si 1.29 -1.42 -1.22", "Si 4.01 1.30 -1.22", "Si -1.43 -4.13 -1.22", "Si -0.15 0.02 -2.45", "Si 2.57 2.74 -2.45", "Si -2.87 -2.70 -2.45", "Si 2.57 -2.70 -2.71", "Si -2.86 2.73 -2.71", "Si 5.29 0.02 -2.71", "Si -0.14 -5.42 -2.71", "Si 1.21 1.38 -3.84", "Si -1.51 -1.34 -3.84", "Si 3.93 -1.34 -4.03", "Si 1.22 -4.06 -4.03", "Si -1.50 4.09 -4.03", "Si -4.22 1.37 -4.03", "Si 2.55 0.04 -5.29", "Si -0.17 -2.67 -5.29", "Si -0.11 2.70 -5.30", "Si -2.83 -0.01 -5.30"]}, "run_times": ["r²SCAN relaxation in VASP (192 atoms): 1,666 s on 32 vCPUs (AMD EPYC).", "single points of a free atom or molecule in VASP, in several spin states (r²SCAN), 2 runs (1 atoms): 32 to 36 s each on 16 vCPUs (AMD EPYC, Intel Xeon).", "a leg of a r²SCAN trajectory in VASP, 7 runs (193 atoms): 6,834 to 7,932 s each on 32 vCPUs (AMD EPYC, Intel Xeon).", "single points in VASP (r²SCAN, r²SCAN+rVV10, PBEsol, RPBE), 2 runs (192 to 193 atoms): 317 to 648 s each on 32 vCPUs (AMD EPYC).", "single points of a free atom or molecule in VASP, in several spin states (r²SCAN, r²SCAN+rVV10, PBEsol, RPBE) (1 atoms): 54 s on 16 vCPUs (AMD EPYC).", "r²SCAN single point in VASP, with Bader's charges by critic2 (192 atoms): 299 s on 32 vCPUs (Intel Xeon)."]}